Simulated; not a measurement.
{"material": "amorphous Si₁₅As₁₄Te₇₁", "family": "chalcogenide glasses", "design": {"Ge": 0, "As": 14, "Sb": 0, "Si": 15, "Ga": 0, "chalcogens": {"Te": 100}}, "nominal_atomic_percent": {"Si": 15, "As": 14, "Te": 71.0}, "method": "One small cell of this glass, which a learned potential quenched from the melt. r²SCAN-D3 in the DFT code relaxed the atoms without spin, in a cell whose volume the potential had set, and HSE06 was run on the result. A gap lies between a cell's highest filled and lowest empty levels at Γ. The gap without tail states leaves about four orbitals per hundred atoms out of each band. The formation energy is from the elements' crystals, with no correction. The quench is many orders of magnitude faster than any real melt's, and the glass has no hydrogen or pores, so a deposited film may be denser or lighter. This composition may crystallise or unmix when it is really melted. In tests r²SCAN-D3 lowered the potential's resting cells by 20 to 75 meV/atom, so the potential's structures are approximate.", "check_against_measurements": "None of these values has been checked against measurements.", "atoms_in_the_cell": {"As": 10, "Si": 12, "Te": 55}, "shows_crystalline_order": false, "formation_energy_ev_per_atom": 0.051, "r2scan_gap_ev": 0.84, "r2scan_gap_without_tail_states_ev": 1.169, "hse06_gap_ev": 1.235, "hse06_gap_without_tail_states_ev": 1.582, "relaxation": {"converged": true, "steps": 47, "energy_change_ev": -3.59, "largest_force_left_ev_per_angstrom": 0.054}, "structure_from_the_learned_potential": {"cubic_cell_side_angstrom": 13.92, "positions_angstrom": {"As": [[3.249, 10.511, 8.854], [12.764, 8.798, 1.881], [6.616, 2.939, 9.362], [4.624, 11.458, 13.859], [5.054, 0.872, 2.362], [1.808, 5.25, 13.796], [2.935, 9.737, 4.808], [6.755, 8.582, 8.861], [8.669, 7.949, 5.931], [9.329, 0.603, 13.29]], "Si": [[4.642, 8.89, 7.789], [2.478, 6.007, 9.46], [2.571, 3.286, 2.826], [10.815, 7.364, 6.828], [11.157, 7.784, 3.308], [1.193, 12.395, 12.439], [5.997, 13.268, 0.756], [8.021, 8.414, 12.398], [6.522, 1.506, 7.437], [8.512, 1.178, 4.116], [6.086, 6.546, 9.805], [2.826, 11.222, 1.492]], "Te": [[10.549, 8.677, 12.369], [13.2, 4.895, 8.32], [5.466, 9.642, 5.544], [13.801, 3.014, 5.417], [13.512, 4.369, 12.647], [2.192, 3.504, 9.16], [5.479, 6.235, 0.889], [6.785, 0.491, 12.567], [13.318, 1.909, 13.833], [13.827, 0.411, 11.44], [7.143, 2.499, 2.441], [6.628, 10.024, 11.029], [8.691, 2.271, 6.366], [3.11, 6.943, 7.188], [1.415, 10.496, 6.968], [4.326, 2.366, 10.531], [6.614, 13.054, 8.323], [7.11, 4.419, 13.547], [10.2, 12.493, 11.846], [13.771, 12.223, 9.205], [11.602, 13.212, 6.191], [9.987, 13.453, 9.263], [8.21, 5.781, 4.461], [13.515, 10.305, 3.889], [4.201, 4.07, 4.604], [7.516, 12.827, 4.506], [6.038, 4.988, 7.848], [11.289, 2.095, 9.725], [10.712, 1.446, 2.893], [11.012, 10.323, 0.627], [9.381, 10.712, 7.989], [8.088, 6.05, 11.312], [12.515, 6.641, 5.12], [4.064, 6.665, 11.29], [3.599, 12.905, 11.949], [11.99, 12.845, 3.475], [4.38, 1.648, 6.074], [9.724, 2.806, 11.869], [0.985, 5.189, 2.38], [0.191, 6.956, 10.027], [7.052, 8.519, 0.803], [1.298, 7.877, 13.272], [11.739, 9.36, 8.103], [9.833, 5.932, 2.229], [9.585, 9.574, 4.132], [7.958, 12.111, 1.85], [1.2, 1.338, 3.652], [3.926, 12.815, 7.713], [3.341, 12.125, 3.769], [0.635, 12.307, 0.948], [0.332, 10.331, 11.275], [10.459, 5.494, 8.445], [3.691, 2.423, 0.736], [2.715, 8.689, 1.658], [13.658, 0.872, 7.242]]}}, "structure_relaxed_by_dft": {"cubic_cell_side_angstrom": 13.92, "positions_angstrom": {"As": [[3.103, 10.36, 9.018], [12.992, 8.028, 1.975], [6.338, 2.856, 9.386], [4.892, 11.715, 13.901], [5.289, 0.942, 2.387], [1.359, 5.394, 13.694], [2.649, 9.732, 4.337], [6.777, 8.681, 8.747], [8.517, 7.529, 5.799], [9.396, 1.279, 13.374]], "Si": [[4.609, 9.089, 7.646], [2.352, 6.121, 9.344], [2.851, 3.404, 2.818], [10.52, 7.054, 7.003], [11.336, 7.247, 3.503], [1.489, 13.116, 12.218], [6.266, 13.522, 0.664], [8.218, 8.248, 12.398], [6.26, 1.413, 7.476], [8.498, 1.087, 4.292], [6.073, 6.602, 9.689], [3.062, 11.637, 1.466]], "Te": [[10.711, 8.651, 12.146], [12.874, 4.092, 8.635], [5.309, 9.436, 5.295], [13.713, 4.022, 4.554], [12.782, 4.597, 13.758], [2.392, 3.711, 8.478], [5.389, 6.814, 0.636], [6.987, 0.713, 12.437], [13.913, 2.157, 0.328], [0.781, 1.528, 11.568], [7.34, 2.546, 2.58], [6.648, 9.816, 11.143], [8.606, 1.856, 6.689], [2.943, 7.188, 7.099], [1.032, 9.749, 7.518], [3.907, 2.544, 10.438], [6.094, 12.947, 8.265], [6.268, 4.45, 13.34], [10.568, 12.882, 13.038], [13.889, 12.187, 8.632], [11.886, 12.516, 6.041], [9.905, 12.403, 10.344], [7.969, 5.446, 4.331], [13.615, 9.925, 3.621], [4.273, 4.077, 4.789], [7.356, 12.77, 4.3], [6.209, 4.955, 7.825], [11.417, 0.611, 9.603], [10.843, 1.363, 3.397], [11.314, 9.661, 0.73], [9.704, 11.212, 7.122], [7.901, 5.872, 11.389], [12.649, 6.755, 5.652], [3.985, 6.824, 11.086], [3.946, 12.771, 11.697], [11.696, 12.579, 3.295], [4.282, 1.51, 5.89], [10.2, 2.535, 11.234], [1.893, 5.721, 2.368], [0.148, 6.767, 10.44], [7.762, 8.121, 0.955], [1.056, 7.885, 12.835], [10.927, 9.109, 8.455], [10.212, 5.166, 2.666], [9.707, 9.085, 4.08], [8.286, 12.411, 1.694], [1.192, 1.676, 3.589], [3.219, 12.892, 8.234], [3.175, 12.288, 3.901], [0.907, 12.697, 0.705], [13.909, 11.337, 11.265], [10.249, 5.144, 8.609], [3.994, 2.532, 0.703], [3.072, 9.126, 1.755], [12.336, 2.496, 6.384]]}}, "run_times": ["a learned potential's quench at 0.5 K/ps in LAMMPS, 4 melts to a run, 4 runs (400 atoms): 4,627 to 6,967 s each on 4 vCPUs (AMD EPYC).", "a learned potential's quench of 6 small cells in LAMMPS (82 atoms): 184 s on 4 vCPUs (AMD EPYC).", "r²SCAN-D3 relaxation, 6 runs (77 to 82 atoms): 227 to 1,144 s each on 16 vCPUs (Intel Xeon).", "r²SCAN-D3 single point, 6 runs (77 to 82 atoms): 11 to 27 s each on 16 vCPUs (AMD EPYC, Intel Xeon).", "HSE06 single point, 6 runs (77 to 82 atoms): 33 to 98 s each on 16 vCPUs (Intel Xeon)."]}